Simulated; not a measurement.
{"material": "P4₂/n Nb₃Si(100) on I4₁/a CaWO₄(001)", "family": "metals on semiconductors and insulators", "design": {"substrate": "CaWO4", "film": "Nb3Si", "fit": 1}, "method": "One abrupt interface between two stoichiometric slabs in vacuum, at 0 K, with the film strained to the substrate. Indices are on the axes of each space group's standard setting. Each crystal was relaxed beforehand in r²SCAN+rVV10 in VASP. The learned potential PET-MAD ranked its faces and endings, and with D3 chose the arrangement, and but for magnetic metals and some other magnets set the film's thinning and inner displacements and each slab's far face, which DFT holds as they are. r²SCAN+rVV10 in our DFT code (PAW, 480 eV, dipole correction) relaxed up to 6 Å on each side of the interface, and the same atoms of each slab alone, for up to three pairs of endings. The values are those of the pair with the highest work of separation less the cost of its two cuts, which is the potential's less what the bare slabs gain in DFT. Band edges are those of the unstrained bulk crystals in HSE06, plus any spin–orbit shift from r²SCAN in VASP, lined up by the atoms' potentials in each slab's middle, and followed to the interface along any field there.", "check_against_measurements": {"summary": "The barriers were compared with published measurements on 249 pairs, whatever face was measured and with a pair's two barriers related by its measured gap, and were 0.45 eV off for electrons and 0.53 for holes (root mean square), with the largest misses on wide gaps. Their differences between two substrates under one metal beat predicting none, though for electrons only narrowly without the gaps of over 5 eV, but those between two metals on one substrate didn't: they were 0.44 eV off against 0.38, though 70% of those measured at 0.2 eV or more had the right sign. The works were compared with those of 62 pairs, mostly from liquid drops on ceramics or glass and then raised by 28% (the median by which the solid metals' calculated surface energies exceed their liquids' measured surface tensions), and were 0.76 J/m² too high on average, most of all on nitrides, SiC and diamond, and their differences were worse than predicting none (1.04 against 0.54 J/m²). The dipole is unchecked. Where two metals' barriers were calculated to differ by 0.65 eV or more, the measured difference was typically a third of that, so a ranking of metals is the calculation's, and may not hold in real contacts. The 25 electron barriers that were calculated at 0.6 eV or less, with 1.5 eV or more for holes, were 0.5 eV too low on average. About a fifth of the library was added after this comparison: most of its magnets, ordered alloys and semimetals, every crystal of over 24 atoms, and those with Pr, Nd or a noble gas. Eleven electron barriers with those metals, seven of them Cr's, were then 0.77 eV off, or 0.43 without Cr on BN, which was 2.2 eV too low. Three more were stopped unfinished.", "properties": {"electron barrier": {"bar": "missed, with an error in a change of substrate of 0.63 eV, against a bar of 0.40 and 1.31 for predicting no change", "least_change_taken_as_resolved": "0.65 eV"}, "hole barrier": {"bar": "missed, with an error in a change of substrate of 0.80 eV, against a bar of 0.40 and 1.71 for predicting no change", "least_change_taken_as_resolved": "0.8 eV"}}, "failed": {"a barrier's change between two metals on one substrate": "an error of 0.44 eV, against a bar of 0.40 and 0.38 for predicting no change", "work of separation": "an error in a change of 1.04 J/m², against a bar of 0.45 and 0.54 for predicting no change"}}, "known_limit": "Against measurements of liquid metals on crystals with a gap, this method's works of separation did worse than predicting no change. They are those of ideal, clean faces, and can be many times the measured ones, above all on diamond, SiC and nitrides. Our DFT code often warns that a k-mesh, which is shifted off Γ, lacks the crystal's symmetry. For 107 bulk crystals with that warning, the HSE06 gaps were within 0.1 eV of VASP's. Its effect on the slabs is untested.", "warnings": ["Only those faces of Nb₃Si that have small cells were tried, so it may have one of lower energy.", "Nothing tests how far the two crystals would react in time, or whether this interface could be grown. Other faces, endings or oxygen contents can give very different values."], "substrate": {"formula": "CaWO4", "space_group": "I4_1/a", "lattice_lengths_A": [5.222, 5.222, 11.258], "face": "(001)", "cells_in_the_ending": 1, "outer_planes_before_relaxing": "O₂, CaW at 1.0 Å, O₂ at 2.0 Å, O₂ at 2.8 Å", "on_the_relaxed_bare_face": "each element's outermost atom lies at a depth of 0.0 Å for O, 1.0 Å for W and 1.0 Å for Ca", "hse06_gap_eV": 5.58, "r2scan_rvv10_gap_without_spin_orbit_coupling_eV": 4.54, "spin_orbit_coupling_included": true, "bare_ionisation_energy_eV": 8.59, "bare_electron_affinity_eV": 3.01}, "film": {"formula": "Nb3Si", "space_group": "P4_2/n", "lattice_lengths_A": [10.206, 10.206, 5.192], "face": "(100)", "cells_in_the_ending": 1, "outer_planes_before_relaxing": "Nb, Nb₂Si at 0.6 Å, Nb₂Si at 1.5 Å, Nb at 2.1 Å", "on_the_relaxed_bare_face": "each element's outermost atom lies at a depth of 0.0 Å for Nb and 0.2 Å for Si", "note": "The lattice lengths are the unstrained crystal's, and the bare levels the strained film's.", "bare_work_function_eV": 3.94}, "fit": "1 cell of Nb₃Si(100) on 2 of CaWO₄(001), with [001] along [100], in 54.5 Å² and 132 atoms; the film is strained by +2.3% and +0.6% in the plane and −1.4% along its normal", "values": {"electron_barrier_eV": 1.13, "hole_barrier_eV": 4.45, "work_of_separation_J_per_m2": 1.8, "shortest_distance_across_A": 1.98, "interface_dipole_eV": -0.2}, "standard_errors": {}, "definitions": {"electron_barrier_eV": "The substrate's conduction edge less the Fermi level.", "hole_barrier_eV": "The Fermi level less the substrate's valence edge.", "work_of_separation_J_per_m2": "The energy to part the interface into two relaxed slabs, with the film still strained.", "shortest_distance_across_A": "The shortest distance between an atom of the substrate and one of the film.", "interface_dipole_eV": "How far joining raises the film's levels against the substrate's, from where a common vacuum level puts them."}, "search": ["the learned potential PET-MAD, with D3's dispersion, relaxed 48 placings of 3 pairs of endings, and has a work of separation of 1.74 J/m² for this one", "CaWO₄ ends, before relaxing and in one cell of its face, in O₂, CaW at 1.0 Å, O₂ at 2.0 Å, O₂ at 2.8 Å", "Nb₃Si ends, before relaxing and in one cell of its face, in Nb, Nb₂Si at 0.6 Å, Nb₂Si at 1.5 Å, Nb at 2.1 Å"], "other_endings": ["in the same DFT with Nb₃Si ending in Nb₂, NbSi at 0.8 Å, NbSi at 1.2 Å, Nb₂ at 1.9 Å, which ranks 0.27 J/m² behind: electron barrier 1.12 eV, hole barrier 4.46 eV, dipole −0.52 eV and work of separation 1.54 J/m², with a bare work function of 3.60 eV for Nb₃Si and Si–O nearest across (its joined cell's furthest atom, of O, moved 0.59 Å)", "in the same DFT with Nb₃Si ending in NbSi, Nb at 0.6 Å, Nb₂ at 1.2 Å, NbSi at 1.9 Å (the cut goes through a plane of Nb₂Si, and leaves it partly filled, with NbSi), which ranks 0.65 J/m² behind: electron barrier 1.13 eV, hole barrier 4.45 eV, dipole +0.17 eV and work of separation 1.28 J/m², with a bare work function of 4.31 eV for Nb₃Si and Nb–O nearest across (its joined cell's furthest atom, of O, moved 0.88 Å)"], "bonding": "shortest distance across 1.98 Å (Nb–O, the film's atom first); contacts within 1.17 times their covalent radii and 0.7 Å of both atoms' shortest: Nb–O 9.2 per nm² at 1.98–2.25 Å, Si–Ca 1.8 per nm² at 3.27 Å", "structure": {"cell_A": [[5.222, 0.0, 0.0], [0.0, 10.443, 0.0], [0.0, 0.0, 48.0]], "symbols": "O O Ca W O O O O Ca W O O O O Ca W O O O O Ca W O O O O Ca W O O O O Ca W O O O O Ca W O O O O Ca W O O O O Ca W O O O O Ca W O O O O Ca W O O O O Ca W O O O O Ca W O O O O Ca W O O Nb Nb Si Nb Nb Si Nb Nb Nb Nb Si Nb Nb Si Nb Nb Nb Nb Si Nb Nb Si Nb Nb Nb Nb Si Nb Nb Si Nb Nb Nb Nb Si Nb Nb Si Nb Nb Nb Nb Si Nb Nb Si Nb Nb", "substrate_atoms": 84, "positions_from_the_learned_potential_A": [[0.89, 4.07, 6.84], [4.33, 1.17, 6.84], [2.61, 2.61, 7.85], [5.22, 0.0, 7.83], [3.93, 4.31, 8.73], [1.29, 0.91, 8.73], [1.25, 3.47, 9.64], [3.97, 1.75, 9.64], [2.61, 0.0, 10.58], [5.22, 2.61, 10.59], [4.4, 3.86, 11.57], [0.82, 1.36, 11.57], [3.43, 1.35, 12.46], [1.79, 3.87, 12.46], [0.0, 0.0, 13.43], [2.61, 2.61, 13.43], [1.35, 1.79, 14.41], [3.87, 3.43, 14.41], [3.87, 0.82, 15.27], [1.35, 4.4, 15.27], [0.0, 2.61, 16.25], [2.61, 0.0, 16.25], [1.79, 1.26, 17.23], [3.43, 3.96, 17.23], [0.82, 3.96, 18.08], [4.4, 1.26, 18.08], [2.61, 2.61, 19.06], [0.0, 0.0, 19.06], [3.96, 4.4, 20.04], [1.26, 0.82, 20.04], [1.22, 3.45, 20.96], [3.92, 1.82, 20.96], [2.65, 0.01, 21.88], [5.18, 2.63, 21.92], [4.33, 3.89, 22.92], [0.85, 1.32, 22.75], [3.62, 1.44, 23.81], [1.7, 3.97, 23.84], [5.2, 10.38, 24.57], [2.7, 2.73, 24.66], [1.34, 1.6, 25.25], [3.84, 3.9, 25.57], [0.89, 9.29, 6.84], [4.33, 6.39, 6.84], [2.61, 7.83, 7.85], [5.22, 5.23, 7.83], [3.93, 9.54, 8.73], [1.29, 6.13, 8.73], [1.25, 8.69, 9.64], [3.97, 6.97, 9.64], [2.61, 5.22, 10.58], [5.22, 7.83, 10.59], [4.4, 9.08, 11.57], [0.82, 6.58, 11.57], [3.43, 6.57, 12.46], [1.79, 9.09, 12.46], [0.0, 5.22, 13.43], [2.61, 7.83, 13.43], [1.35, 7.01, 14.41], [3.87, 8.65, 14.41], [3.87, 6.04, 15.27], [1.35, 9.63, 15.27], [0.0, 7.83, 16.25], [2.61, 5.22, 16.25], [1.79, 6.48, 17.23], [3.43, 9.18, 17.23], [0.82, 9.18, 18.08], [4.4, 6.48, 18.08], [2.61, 7.83, 19.06], [0.0, 5.22, 19.06], [3.96, 9.63, 20.04], [1.26, 6.04, 20.04], [1.36, 8.64, 20.95], [3.91, 6.99, 20.99], [2.58, 5.18, 21.86], [0.05, 7.79, 21.83], [4.55, 9.05, 22.85], [0.83, 6.58, 22.87], [3.45, 6.74, 24.66], [2.2, 9.39, 24.23], [0.15, 5.43, 24.84], [2.65, 8.14, 25.41], [0.99, 7.42, 25.74], [4.14, 8.9, 26.36], [0.52, 2.11, 41.16], [3.25, 10.4, 41.07], [2.1, 4.16, 40.76], [4.74, 4.57, 40.61], [4.39, 7.85, 40.1], [1.76, 8.4, 40.31], [3.18, 1.98, 39.66], [0.57, 0.2, 39.5], [2.13, 6.15, 39.11], [0.67, 3.29, 38.52], [4.78, 5.92, 38.45], [3.24, 9.51, 38.33], [0.76, 8.21, 37.63], [4.48, 1.34, 37.52], [3.38, 4.02, 37.42], [1.91, 1.16, 36.92], [3.47, 7.13, 36.49], [0.88, 5.24, 36.32], [2.16, 9.32, 35.74], [4.74, 9.95, 35.67], [4.74, 2.54, 35.29], [2.15, 3.17, 35.22], [0.87, 7.25, 34.64], [3.48, 5.35, 34.5], [1.88, 0.88, 34.01], [3.38, 8.47, 33.54], [4.46, 0.72, 33.41], [0.77, 4.27, 33.33], [3.23, 2.99, 32.6], [4.77, 6.55, 32.52], [0.62, 9.23, 32.38], [2.1, 6.42, 31.87], [0.54, 1.95, 31.47], [3.13, 10.37, 31.3], [1.89, 4.12, 30.72], [4.52, 4.75, 30.64], [4.47, 7.72, 30.19], [1.82, 8.37, 30.11], [3.12, 1.97, 29.76], [0.48, 0.11, 29.53], [2.04, 6.06, 28.92], [0.56, 3.23, 28.68], [4.67, 5.85, 28.25], [3.14, 9.49, 28.15], [0.62, 8.26, 27.63], [4.38, 1.32, 27.54], [3.3, 3.75, 27.5], [1.8, 1.35, 27.16]], "relaxed_positions_A": [[0.89, 4.07, 6.84], [4.33, 1.17, 6.84], [2.61, 2.61, 7.85], [5.22, 0.0, 7.83], [3.93, 4.31, 8.73], [1.29, 0.91, 8.73], [1.25, 3.47, 9.64], [3.97, 1.75, 9.64], [2.61, 0.0, 10.58], [5.22, 2.61, 10.59], [4.4, 3.86, 11.57], [0.82, 1.36, 11.57], [3.43, 1.35, 12.46], [1.79, 3.87, 12.46], [0.0, 0.0, 13.43], [2.61, 2.61, 13.43], [1.35, 1.79, 14.41], [3.87, 3.43, 14.41], [3.87, 0.82, 15.27], [1.35, 4.4, 15.27], [0.0, 2.61, 16.25], [2.61, 0.0, 16.25], [1.79, 1.26, 17.23], [3.43, 3.96, 17.23], [0.82, 3.96, 18.08], [4.4, 1.26, 18.08], [2.61, 2.61, 19.06], [0.0, 0.0, 19.06], [3.96, 4.4, 20.04], [1.26, 0.82, 20.04], [1.2, 3.46, 20.92], [3.94, 1.81, 20.89], [2.67, 0.03, 21.93], [5.18, 2.63, 21.9], [4.34, 3.92, 22.86], [0.87, 1.32, 22.7], [3.67, 1.48, 23.71], [1.69, 3.96, 23.8], [5.19, 10.41, 24.59], [2.74, 2.75, 24.62], [1.41, 1.56, 25.16], [3.9, 3.92, 25.51], [0.89, 9.29, 6.84], [4.33, 6.39, 6.84], [2.61, 7.83, 7.85], [5.22, 5.23, 7.83], [3.93, 9.54, 8.73], [1.29, 6.13, 8.73], [1.25, 8.69, 9.64], [3.97, 6.97, 9.64], [2.61, 5.22, 10.58], [5.22, 7.83, 10.59], [4.4, 9.08, 11.57], [0.82, 6.58, 11.57], [3.43, 6.57, 12.46], [1.79, 9.09, 12.46], [0.0, 5.22, 13.43], [2.61, 7.83, 13.43], [1.35, 7.01, 14.41], [3.87, 8.65, 14.41], [3.87, 6.04, 15.27], [1.35, 9.63, 15.27], [0.0, 7.83, 16.25], [2.61, 5.22, 16.25], [1.79, 6.48, 17.23], [3.43, 9.18, 17.23], [0.82, 9.18, 18.08], [4.4, 6.48, 18.08], [2.61, 7.83, 19.06], [0.0, 5.22, 19.06], [3.96, 9.63, 20.04], [1.26, 6.04, 20.04], [1.34, 8.66, 20.9], [3.92, 6.99, 20.95], [2.57, 5.19, 21.9], [0.05, 7.81, 21.81], [4.55, 9.06, 22.85], [0.84, 6.6, 22.83], [3.41, 6.7, 24.55], [2.16, 9.39, 24.14], [0.15, 5.45, 24.79], [2.62, 8.11, 25.31], [0.94, 7.43, 25.64], [4.11, 8.85, 26.28], [0.54, 2.04, 41.12], [3.27, 10.33, 41.04], [2.12, 4.09, 40.73], [4.76, 4.5, 40.58], [4.41, 7.78, 40.07], [1.79, 8.33, 40.27], [3.2, 1.92, 39.62], [0.6, 0.13, 39.46], [2.15, 6.08, 39.08], [0.69, 3.22, 38.49], [4.8, 5.85, 38.41], [3.26, 9.44, 38.3], [0.78, 8.14, 37.59], [4.5, 1.27, 37.48], [3.4, 3.95, 37.39], [1.93, 1.1, 36.89], [3.49, 7.06, 36.46], [0.9, 5.18, 36.28], [2.18, 9.25, 35.71], [4.76, 9.88, 35.63], [4.76, 2.47, 35.26], [2.17, 3.1, 35.18], [0.9, 7.18, 34.6], [3.5, 5.28, 34.46], [1.9, 0.81, 33.97], [3.41, 8.41, 33.51], [4.48, 0.65, 33.37], [0.79, 4.2, 33.29], [3.25, 2.92, 32.56], [4.79, 6.48, 32.48], [0.64, 9.16, 32.35], [2.13, 6.38, 31.84], [0.54, 1.89, 31.44], [3.12, 10.32, 31.25], [1.89, 4.07, 30.71], [4.51, 4.69, 30.6], [4.46, 7.69, 30.2], [1.82, 8.31, 30.05], [3.14, 1.92, 29.68], [0.49, 0.05, 29.46], [2.1, 6.02, 28.87], [0.56, 3.17, 28.68], [4.73, 5.82, 28.26], [3.12, 9.42, 28.09], [0.6, 8.2, 27.58], [4.42, 1.27, 27.49], [3.36, 3.72, 27.42], [1.83, 1.37, 27.09]], "largest_force_eV_per_A": 0.079}, "run_times": ["structure search with the learned potential PET-MAD and D3 (132 atoms): 651 s on 16 vCPUs (AMD EPYC).", "r²SCAN+rVV10 potentials and edges of a bulk crystal in our DFT code (12 atoms): 8 s on 16 vCPUs (Intel Xeon).", "HSE06 band edges of a bulk crystal in our DFT code (12 atoms): 14 s on 16 vCPUs (AMD EPYC).", "r²SCAN+rVV10 relaxation of a slab in our DFT code, 7 runs (48 to 132 atoms): 84 to 772 s each on 16 vCPUs (Intel Xeon).", "r²SCAN+rVV10 single point of a slab in our DFT code, 7 runs (48 to 132 atoms): 58 to 409 s each on 16 vCPUs (Intel Xeon)."]}